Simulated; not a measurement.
{"property": "ideal tensile strength", "host": "AlAs", "host_structure": "zinc-blende", "load": "tension along [1 0 0]", "hydrostatic_pressure_GPa": -2, "series": ["The ideal strength of zinc-blende AlAs in tension along [1 0 0], by pressure"], "definition": "The crystal is stretched along [1 0 0], which is z, with its atoms and the other five stresses relaxed. The x axis is along [0 1 0]. The pressure, which is negative in tension, is applied first and kept. Strains are from that state, and stresses are beyond it. The ideal strength is the first peak of the true stress against the engineering strain, along a path that keeps the cell's periodicity and the symmetry that the load leaves. It is an upper bound for a crystal with no defects, and real ones usually fail far below it.", "method": "r²SCAN, PBEsol and RPBE each relaxed the crystal and followed its own path, in VASP 6.6.1 (a patched build), in a cell of 2 atoms with 5,832 k-points and Gaussian smearing of 0.1 eV. All values are from plane waves to 600 eV and the PAW datasets Al and As_d. Stresses were corrected for the basis's Pulay stress. An optimiser of ours relaxed whatever the load's symmetry leaves free, until what was left should change the stress by about 1% or 0.02 GPa, though a point, even the peak, can be some 6% high where the crystal is about to give way. The highest point was then nudged, within that symmetry, and relaxed again more tightly. A fall of under 2% or 0.03 GPa isn't counted as a peak. The peak is the highest calculated point, so its strain can be off by half a step, and its stress can be about 2% low. HSE06 is a single point at r²SCAN's peak, on 125 k-points. Its stress is the slope of its energy along that path, with r²SCAN's change to the finer mesh added, so it only estimates its own peak. The runs had no spin, and at the highest stress a start from parallel moments found no lower state. r²SCAN's path was tested near its highest stress, and further back if it was unstable there. The test took the phonons by finite displacements (Phonopy), at the 16 wavevectors of a supercell of 32 atoms with 64 k-points, and long waves in every direction from the elastic constants under that stress. It misses instabilities at other wavevectors, and any that has healed by that strain. Wavevectors are in the conventional cell's reciprocal vectors. Gaps are those on the k-mesh. There is no spin–orbit coupling, zero-point motion or temperature.", "known_errors": "Values of this sort haven't been checked against measurements. In a sample of cases, a finer k-mesh with less smearing moved most peaks by under 1%, but several metals' by up to 7%. Where a curve pauses, the mesh can also decide whether that pause counts as the first peak, and so change the value severalfold. Single points in a second code, our DFT code, on the same structures gave most peak stresses within 2%, and all over 1 GPa within 6%. Where PBEsol's peak was estimated in the same way as HSE06's, as a test, it missed that functional's own by 1% at the median, but by over 10% in a few cases.", "doubts": ["Some of these results are doubtful; see the notes after them."], "peak_stress_GPa": {"r2SCAN": 24.0, "PBEsol": 20.8, "RPBE": 18.8, "HSE06": 24.1}, "agreement": "The methods span 5.3 GPa, or 24% of their mean size.", "strain_at_the_peak_percent": {"r2SCAN": 35.0, "PBEsol": 32.5, "RPBE": 35.0}, "how_the_path_ends": {"r2SCAN, PBEsol and RPBE": "The stress passes through a smooth peak."}, "earlier_instability": "In r²SCAN no tested phonon or long wave is clearly unstable at a strain of 30.0%, where the stress is 98% of its highest.", "unstrained_crystal": {"space_group": "F-43m (216)", "conventional_cell_to_which_the_indices_refer": {"r2SCAN": {"a_ang": 5.728}, "PBEsol": {"a_ang": 5.731}, "RPBE": {"a_ang": 5.834}}, "structure_r2SCAN": {"cell_ang": [[2.864, 2.864, 0.0], [0.0, 2.864, 2.864], [2.864, 0.0, 2.864]], "atoms_ang": ["Al 0.000 0.000 0.000", "As 1.432 1.432 1.432"]}}, "path_r2SCAN": {"columns": ["strain_percent", "stress_GPa", "enthalpy_meV_per_atom", "volume_change_percent", "strain_along_x_percent", "strain_along_y_percent", "the_Al–As_bond_that_stretches_most_ang", "gap_eV"], "rows": ["0.0 | 0.01 | 0.0 | 0.0 | 0.0 | 0.0 | 2.48 | 1.85", "1.0 | 0.82 | 0.6 | 0.4 | -0.3 | -0.3 | 2.484 | 1.81", "2.5 | 2.1 | 3.8 | 1.0 | -0.7 | -0.7 | 2.489 | 1.75", "5.0 | 4.34 | 15.3 | 2.1 | -1.4 | -1.4 | 2.5 | 1.66", "7.5 | 6.71 | 34.9 | 3.4 | -1.9 | -1.9 | 2.513 | 1.58", "10.0 | 9.08 | 62.7 | 4.6 | -2.5 | -2.5 | 2.527 | 1.49", "12.5 | 11.5 | 98.4 | 6.2 | -2.8 | -2.8 | 2.543 | 1.35", "15.0 | 13.8 | 142.1 | 7.8 | -3.2 | -3.2 | 2.56 | 1.06", "17.5 | 16.0 | 193.2 | 9.5 | -3.5 | -3.5 | 2.58 | 0.74", "20.0 | 18.1 | 251.4 | 11.4 | -3.7 | -3.7 | 2.6 | 0.42", "22.5 | 19.9 | 315.9 | 13.4 | -3.8 | -3.8 | 2.622 | 0.0", "25.0 | 21.4 | 386.0 | 15.6 | -3.9 | -3.9 | 2.645 | 0.0", "27.5 | 22.6 | 460.7 | 17.7 | -3.9 | -3.9 | 2.669 | 0.0", "30.0 | 23.5 | 538.7 | 19.9 | -4.0 | -4.0 | 2.692 | 0.0", "32.5 | 23.8 | 618.9 | 22.2 | -4.0 | -4.0 | 2.717 | 0.0", "35.0 | 24.0 | 699.4 | 23.4 | -4.4 | -4.4 | 2.736 | 0.0", "37.5 | 23.8 | 779.3 | 24.9 | -4.7 | -4.7 | 2.758 | 0.0", "40.0 | 23.1 | 856.5 | 24.8 | -5.6 | -5.6 | 2.771 | 0.0"]}, "tests_of_stability_r2SCAN": {"columns": ["strain_percent", "lowest_phonon", "stiffness_of_the_softest_long_wave_GPa"], "rows": ["30.0 | 1.97 THz at q = (0, 1, 0) | 4.2"]}, "path_PBEsol_strain_percent_and_stress_GPa": "0.0 -0.01; 1.0 0.7; 2.5 1.86; 5.0 3.89; 7.5 6.02; 10.0 8.18; 12.5 10.4; 15.0 12.5; 17.5 14.5; 20.0 16.3; 22.5 17.9; 25.0 19.2; 27.5 20.1; 30.0 20.6; 32.5 20.8; 35.0 20.4; 37.5 18.9", "path_RPBE_strain_percent_and_stress_GPa": "0.0 0.0; 1.0 0.72; 2.5 1.84; 5.0 3.8; 7.5 5.81; 10.0 7.81; 12.5 9.77; 15.0 11.6; 17.5 13.4; 20.0 14.9; 22.5 16.3; 25.0 17.3; 27.5 18.1; 30.0 18.6; 32.5 18.8; 35.0 18.8; 37.5 18.5; 40.0 17.8", "at_the_highest_stress_r2SCAN": {"space_group": "I-4m2 (119)", "stresses_xx_yy_zz_yz_xz_xy_GPa_tension_positive": [0.0, 0.0, 24.0, 0.0, 0.0, 0.0], "bonds_in_the_cell_with_their_lengths_unstrained_and_here_ang": ["4 Al–As: 2.48 to 2.74"], "structure": {"cell_ang": [[2.738, 2.738, 0.0], [0.0, 2.738, 3.867], [2.738, 0.0, 3.867]], "atoms_ang": ["Al 0.000 0.000 0.000", "As 1.369 1.369 1.933"]}}, "gaps_there_on_HSE06's_mesh_eV": {"HSE06": 0.0, "r2SCAN": 0.0}, "notes_on_the_results": {"doubts": ["HSE06's estimate is rough, since on its coarser k-mesh the same estimate of r²SCAN's own stress is 6% off."]}, "run_times": ["r²SCAN relaxation of the crystal, in VASP, 2 runs (2 atoms): 80 to 198 s each on 16 vCPUs (AMD EPYC).", "r²SCAN relaxations along the path, in VASP (2 atoms): 1,111 s on 16 vCPUs (Intel Xeon).", "r²SCAN single point at the peak, and a trial of moments, in VASP (2 atoms): 202 s on 16 vCPUs (AMD EPYC).", "HSE06 single point at the peak, in VASP (2 atoms): 186 s on 32 vCPUs (AMD EPYC).", "r²SCAN single point at the peak, in VASP (2 atoms): 31 s on 16 vCPUs (AMD EPYC).", "r²SCAN phonons and stiffness of the unstrained crystal, in VASP (32 atoms): 2,181 s on 32 vCPUs (AMD EPYC).", "r²SCAN phonons and stiffness of the strained crystal, in VASP (32 atoms): 4,959 s on 32 vCPUs (AMD EPYC).", "PBEsol relaxation of the crystal, in VASP (2 atoms): 24 s on 16 vCPUs (Intel Xeon).", "PBEsol relaxations along the path, in VASP (2 atoms): 466 s on 16 vCPUs (Intel Xeon).", "RPBE relaxation of the crystal, in VASP (2 atoms): 41 s on 16 vCPUs (AMD EPYC).", "RPBE relaxations along the path, in VASP (2 atoms): 442 s on 16 vCPUs (AMD EPYC)."]}